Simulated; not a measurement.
{"formula": "ZrPt3Al2", "space_group": "P6_3/mmc", "property": "Bader charges", "method": {"name": "r²SCAN, with Bader's analysis of the density", "program": "our DFT code", "known_error": "In our tests on over 100 crystals, our DFT code's and VASP's mean charges of an element differed by 0.01 e in the median, and by about 0.3 e at most, in perchlorates, where our DFT code's match a calculation with all the electrons."}, "notes": ["Sites are numbered by element in the order of the structure's list, and are given only where an element's atoms differ by 0.05 e or more.", "A Bader charge is not an oxidation state: in a salt it's usually smaller, and in an alloy it also counts how the atoms share the space.", "Our own script averages the atoms' charges, and gives any maximum of the density on a bond between two like atoms of a non-metal or metalloid to those atoms.", "Electrons between the atoms, as in an electride, count as an atom's unless the density has a maximum there.", "The values leave out spin–orbit coupling."], "values": {"mean_charges_e": {"Zr": 1.89, "Pt": -2.03, "Al": 2.1}, "charges_of_unlike_sites_e": {"Pt1": -1.66, "Pt2": -2.21}, "mean_basin_volumes_Å3": {"Zr": 13.3, "Pt": 24.2, "Al": 5.5}}, "structure": {"cell": {"a": 4.28, "c": 12.212}, "sites": [["Zr", "2b", 0, 0, 0.25], ["Pt", "2a", 0, 0, 0], ["Pt", "4f", "1/3", "2/3", 0.1324], ["Al", "4f", "1/3", "2/3", 0.578]], "relaxed_in": "r²SCAN", "starting_structure": "a guess, made by putting other elements into another crystal's structure, and relaxing or resizing it with learned potentials"}, "ground_state": {"method": "r²SCAN", "program": "our DFT code", "energy_above_hull_meV_per_atom": 18, "magnetic_order": "none"}, "run_times": {"this_property": ["Our DFT code, r²SCAN single point with Bader charges (12 atoms, 576 k-points): 25 s on 4 vCPUs (AMD EPYC)."]}}